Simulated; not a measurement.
{"series": "Thermal ALD from Co(acac)3 and SiCl4 and then H2", "what_changes": "the film or its face", "about": "These values are gathered from the members' own records, and the series may have further members that aren't given here. A pair of members is compared in the methods that have both. The methods disagree on it if two put it in opposite orders, each by more than any stated margin, and it's otherwise too close to tell if one is within that margin. Signs are counted likewise. A percentage is null where the mean size is within the margin. Agreement between methods doesn't show that they're right.", "quantities": [{"quantity": "the lowest temperature at which one dose of the precursor by itself leaves a C atom a nm² in broken ligands, in K", "methods_and_checks": ["Our own mean-field simulations of thermal ALD on one face of the film, every 25 °C from 50 to 650 °C, with rate constants from plane-wave DFT: rev-vdW-DF2's structures and vibrations, and each functional's single points. Doses are 10 Pa of the precursor for 2 s and 100 Pa of each co-reactant for 10 s. optB88-vdW is close kin to rev-vdW-DF2, and RPBE has no dispersion, which can give a molecule a false barrier to landing. The model has only the film's own surface and buries free carbon only where a quantity says so, so it can miss the decomposition that ends a real window. It assumes that by-products never return, so that an uphill cycle can run, that a dose of Si or B limits itself, and that just one layer of a compound film can react in a cycle, and mixes freely. It also assumes that H and a co-reactant's own species don't crowd the precursor's, though in DFT's layers they do. Many windows rest on that, so a note gives rev-vdW-DF2's value with shared crowding where it differs. Each cycle has its own list of steps, whose choice can change a carbon-bearing precursor's growth hundreds of times, and decide whether there is any. A full layer can jam, since a step's products need their whole size in it, which can give a false lack of growth. Growth can be very sensitive to those sizes: making one residue 7% smaller cut one cycle's a hundredfold, and giving fragments that differ only in H their own sizes, in place of one, moved some onsets by over 200 K, in several functionals alike. Growth counts as the film's where it's near its composition, the precursor doesn't go on depositing with its residues, and no one foreign solid stays favoured, with over one atom a nm² of its foreign elements on the face, through all the doses (in unlimited growth, the precursor's) of the last cycle, or of most of the last ones where they swing. One usually is after some dose, so a real film may be impure. Growth doesn't count as self-limited where a longer dose of the precursor, or of a co-reactant with Al or Zn, was found to raise the deposit steeply, to several layers. All four functionals put every checked deposition from a halide, a carbonyl or RuO4 too far uphill, by about half of its enthalpy's mean size, so a lack of growth, or etching, may be false even where they agree. This model missed our pass mark against published processes (70% of each outcome right, and temperatures within 50 K, better than guessing their median and 75% in order). So did an earlier version, whose cases guided its changes. It ran at its own doses, on flat faces, and is fitted to no case, but wasn't built blind to any. Growth counted, self-limited or not, at any temperature that the paper tried, unless one foreign solid stayed favoured. The figures are rev-vdW-DF2's. Its new cases are too few for a pass. Of 6 processes that grew the metal, it grew it in 3, but all of those are just old cases with one more dose. In 6 that grew an oxide or a nitride, it grew no metal, but nothing else either. For 7 precursors, its temperatures of decomposition were a mean 219 K from the published ones (42% of the absolute temperature; +162 K with its sign), or 120 K (23%; +40 K) if their carbon can become graphite, against 85 K for guessing their median. Many of the published ones are only upper bounds, and one is disputed. On the old cases, which are no test of the changes, it grew the metal in 19 of the 24 that did (RPBE in 4, and rev-vdW-DF2 in 2 if every adsorbate crowds every other), and wrongly in 3 of the 11 that didn't. It was off by 78 K (16%; +58 K) in 18 lowest reported temperatures of growth, against 47 K for guessing, and by 267 K (50%; +255 K) in 8 of decomposition, or 126 K (24%; +37 K) with graphite, against 86 K. Temperatures outside 50 to 650 °C count as those ends, and without graphite 9 of the 15 precursors didn't decompose below 650 °C. Most of the processes that grew the metal burn the ligands of Ru, Rh or Ir, and none confirms the model's growth from a chloride, or of a silicide or an aluminide. The model also missed our pass mark on published processes for Co, Cu, Ni, Pt, W and four nitrides, with no silicide or aluminide among them. They were listed beforehand, but the model was then changed after runs on closely related cycles, and a few weren't calculated. In rev-vdW-DF2 it grew the metal in 13 of 15 that did (7 if every adsorbate crowds every other, and 4 in RPBE), though two of those were only a Cu precursor's own decomposition. The count stayed at 13 until more of nitrogen's steps were added, which made it 14, but that came after these results had been seen, so the gain is no test. It grew the metal in just 2 of 12 more that had been set aside as poorer tests. It grew a conducting nitride in 2 of 10 that did, and only from 450 °C. Of 28 that gave an oxide, another nitride or nothing, it wrongly grew the conductor in 11 (4 with that crowding), and nothing in 14. With O₂ or O₃ as the only co-reactant, all 12 processes of Co, Cu, Ni and W really gave oxides, but it gave the metal in 7. It was off by a mean 122 K (23% of the absolute temperature; +89 K with its sign) in 11 lowest reported temperatures of growth, most of all on the nitrides, against 79 K for guessing their median. In 11 temperatures of decomposition, many only bounds and none on Cu or Ni, it was off by 264 K (51%; +264 K), or 135 K (26%; +84 K) with graphite, against 66 K. Those figures count as 650 °C the 2 that didn't grow below that, and the 7 that didn't decompose (1 with graphite)."], "members": [{"member": "CoSi(100)", "note": "None up to 923 K in RPBE. Perhaps lower in rev-vdW-DF2, r²SCAN+rVV10 and optB88-vdW. The precursor's carbon has no sink in the model's main runs, so any that stays shuts the face, and limits the growth by assumption. A lack of deposition by the precursor alone, or a window's upper end, is therefore no sign that it's stable. In the other limit, if its carbon can also become graphite with no barrier, which may be too easy, the precursor alone first goes on depositing at 325 °C in rev-vdW-DF2. Only bare C atoms and chains become graphite, so any other fragments can jam the face, and delay that by over 100 K.", "rev-vdW-DF2": 323.0, "r²SCAN+rVV10": 323.0, "optB88-vdW": 323.0}, {"member": "CoSi₂(110)", "note": "None up to 923 K in RPBE. Perhaps lower in rev-vdW-DF2, r²SCAN+rVV10 and optB88-vdW. The precursor's carbon has no sink in the model's main runs, so any that stays shuts the face, and limits the growth by assumption. A lack of deposition by the precursor alone, or a window's upper end, is therefore no sign that it's stable. In the other limit, if its carbon can also become graphite with no barrier, which may be too easy, the precursor alone still stops up to 650 °C in rev-vdW-DF2. Other residues, or fragments that don't reach bare C, can still shut the face, so that is no sign of stability either. Near or below the simulated amounts of O*, DFT's layers rebuild the face or react, so their saturation is unsure, and a real face may go on reacting.", "rev-vdW-DF2": 323.0, "r²SCAN+rVV10": 323.0, "optB88-vdW": 323.0}, {"member": "CoSi₂(111)", "note": "None up to 923 K in RPBE. Perhaps lower in rev-vdW-DF2, r²SCAN+rVV10 and optB88-vdW. Any metal from the precursor by itself grows at this compound face's rates, though it would soon cover the face, so such growth may be false. The precursor's carbon has no sink in the model's main runs, so any that stays shuts the face, and limits the growth by assumption. A lack of deposition by the precursor alone, or a window's upper end, is therefore no sign that it's stable. In the other limit, if its carbon can also become graphite with no barrier, which may be too easy, the precursor alone still stops up to 650 °C in rev-vdW-DF2. Other residues, or fragments that don't reach bare C, can still shut the face, so that is no sign of stability either.", "rev-vdW-DF2": 323.0, "r²SCAN+rVV10": 323.0, "optB88-vdW": 323.0}], "agreement": {"margin": 25.0, "all methods": {"on_each_member's_sign": {"agree": 3, "disagree": 0}, "on_each_pair's_order": {"agree": 0, "disagree": 0, "too_close_to_tell": 3}}, "r²SCAN+rVV10 against rev-vdW-DF2": {"on_each_member's_sign": {"agree": 3, "disagree": 0}, "on_each_pair's_order": {"agree": 0, "disagree": 0, "too_close_to_tell": 3}, "mean_difference": 0.0, "mean_absolute_difference_as_percent_of_the_mean_size": 0.0, "mean_absolute_difference_in_changes_between_members_as_percent_of_their_mean_size": null}, "optB88-vdW against rev-vdW-DF2": {"on_each_member's_sign": {"agree": 3, "disagree": 0}, "on_each_pair's_order": {"agree": 0, "disagree": 0, "too_close_to_tell": 3}, "mean_difference": 0.0, "mean_absolute_difference_as_percent_of_the_mean_size": 0.0, "mean_absolute_difference_in_changes_between_members_as_percent_of_their_mean_size": null}}}, {"quantity": "the width of the film's window of self-limited growth up to 400 °C, in K (25 for each temperature in it)", "methods_and_checks": ["Our own mean-field simulations of thermal ALD on one face of the film, every 25 °C from 50 to 650 °C, with rate constants from plane-wave DFT: rev-vdW-DF2's structures and vibrations, and each functional's single points. Doses are 10 Pa of the precursor for 2 s and 100 Pa of each co-reactant for 10 s. optB88-vdW is close kin to rev-vdW-DF2, and RPBE has no dispersion, which can give a molecule a false barrier to landing. The model has only the film's own surface and buries free carbon only where a quantity says so, so it can miss the decomposition that ends a real window. It assumes that by-products never return, so that an uphill cycle can run, that a dose of Si or B limits itself, and that just one layer of a compound film can react in a cycle, and mixes freely. It also assumes that H and a co-reactant's own species don't crowd the precursor's, though in DFT's layers they do. Many windows rest on that, so a note gives rev-vdW-DF2's value with shared crowding where it differs. Each cycle has its own list of steps, whose choice can change a carbon-bearing precursor's growth hundreds of times, and decide whether there is any. A full layer can jam, since a step's products need their whole size in it, which can give a false lack of growth. Growth can be very sensitive to those sizes: making one residue 7% smaller cut one cycle's a hundredfold, and giving fragments that differ only in H their own sizes, in place of one, moved some onsets by over 200 K, in several functionals alike. Growth counts as the film's where it's near its composition, the precursor doesn't go on depositing with its residues, and no one foreign solid stays favoured, with over one atom a nm² of its foreign elements on the face, through all the doses (in unlimited growth, the precursor's) of the last cycle, or of most of the last ones where they swing. One usually is after some dose, so a real film may be impure. Growth doesn't count as self-limited where a longer dose of the precursor, or of a co-reactant with Al or Zn, was found to raise the deposit steeply, to several layers. All four functionals put every checked deposition from a halide, a carbonyl or RuO4 too far uphill, by about half of its enthalpy's mean size, so a lack of growth, or etching, may be false even where they agree. This model missed our pass mark against published processes (70% of each outcome right, and temperatures within 50 K, better than guessing their median and 75% in order). So did an earlier version, whose cases guided its changes. It ran at its own doses, on flat faces, and is fitted to no case, but wasn't built blind to any. Growth counted, self-limited or not, at any temperature that the paper tried, unless one foreign solid stayed favoured. The figures are rev-vdW-DF2's. Its new cases are too few for a pass. Of 6 processes that grew the metal, it grew it in 3, but all of those are just old cases with one more dose. In 6 that grew an oxide or a nitride, it grew no metal, but nothing else either. For 7 precursors, its temperatures of decomposition were a mean 219 K from the published ones (42% of the absolute temperature; +162 K with its sign), or 120 K (23%; +40 K) if their carbon can become graphite, against 85 K for guessing their median. Many of the published ones are only upper bounds, and one is disputed. On the old cases, which are no test of the changes, it grew the metal in 19 of the 24 that did (RPBE in 4, and rev-vdW-DF2 in 2 if every adsorbate crowds every other), and wrongly in 3 of the 11 that didn't. It was off by 78 K (16%; +58 K) in 18 lowest reported temperatures of growth, against 47 K for guessing, and by 267 K (50%; +255 K) in 8 of decomposition, or 126 K (24%; +37 K) with graphite, against 86 K. Temperatures outside 50 to 650 °C count as those ends, and without graphite 9 of the 15 precursors didn't decompose below 650 °C. Most of the processes that grew the metal burn the ligands of Ru, Rh or Ir, and none confirms the model's growth from a chloride, or of a silicide or an aluminide. The model also missed our pass mark on published processes for Co, Cu, Ni, Pt, W and four nitrides, with no silicide or aluminide among them. They were listed beforehand, but the model was then changed after runs on closely related cycles, and a few weren't calculated. In rev-vdW-DF2 it grew the metal in 13 of 15 that did (7 if every adsorbate crowds every other, and 4 in RPBE), though two of those were only a Cu precursor's own decomposition. The count stayed at 13 until more of nitrogen's steps were added, which made it 14, but that came after these results had been seen, so the gain is no test. It grew the metal in just 2 of 12 more that had been set aside as poorer tests. It grew a conducting nitride in 2 of 10 that did, and only from 450 °C. Of 28 that gave an oxide, another nitride or nothing, it wrongly grew the conductor in 11 (4 with that crowding), and nothing in 14. With O₂ or O₃ as the only co-reactant, all 12 processes of Co, Cu, Ni and W really gave oxides, but it gave the metal in 7. It was off by a mean 122 K (23% of the absolute temperature; +89 K with its sign) in 11 lowest reported temperatures of growth, most of all on the nitrides, against 79 K for guessing their median. In 11 temperatures of decomposition, many only bounds and none on Cu or Ni, it was off by 264 K (51%; +264 K), or 135 K (26%; +84 K) with graphite, against 66 K. Those figures count as 650 °C the 2 that didn't grow below that, and the 7 that didn't decompose (1 with graphite)."], "members": [{"member": "CoSi(100)", "note": "With shared crowding, 0 K. The precursor's own deposition leaves 0 K of rev-vdW-DF2's window if its carbon can also become graphite with no barrier. At 375 °C rev-vdW-DF2 favours solid C after Co(acac)3, by 0.80 eV an atom; and SiO2 after SiCl4, by 0.83 eV an atom. The model keeps such atoms on top, for another dose to remove, so a real film may be less pure, or that solid. At 475 °C in rev-vdW-DF2; 425 °C in optB88-vdW the deposit's ratio of Si to Co is over an eighth off 1, so some or all of it is another silicide or the metal, though it counts as CoSi. The precursor's carbon has no sink in the model's main runs, so any that stays shuts the face, and limits the growth by assumption. A lack of deposition by the precursor alone, or a window's upper end, is therefore no sign that it's stable. In the other limit, if its carbon can also become graphite with no barrier, which may be too easy, the precursor alone first goes on depositing at 325 °C in rev-vdW-DF2. Only bare C atoms and chains become graphite, so any other fragments can jam the face, and delay that by over 100 K. ", "rev-vdW-DF2": 100.0, "r²SCAN+rVV10": 25.0, "optB88-vdW": 75.0, "RPBE": 0.0}, {"member": "CoSi₂(110)", "note": "The precursor's carbon has no sink in the model's main runs, so any that stays shuts the face, and limits the growth by assumption. A lack of deposition by the precursor alone, or a window's upper end, is therefore no sign that it's stable. In the other limit, if its carbon can also become graphite with no barrier, which may be too easy, the precursor alone still stops up to 650 °C in rev-vdW-DF2. Other residues, or fragments that don't reach bare C, can still shut the face, so that is no sign of stability either. Near or below the simulated amounts of O*, DFT's layers rebuild the face or react, so their saturation is unsure, and a real face may go on reacting.", "rev-vdW-DF2": 0.0, "r²SCAN+rVV10": 0.0, "optB88-vdW": 0.0, "RPBE": 0.0}, {"member": "CoSi₂(111)", "note": "Any metal from the precursor by itself grows at this compound face's rates, though it would soon cover the face, so such growth may be false. The precursor's carbon has no sink in the model's main runs, so any that stays shuts the face, and limits the growth by assumption. A lack of deposition by the precursor alone, or a window's upper end, is therefore no sign that it's stable. In the other limit, if its carbon can also become graphite with no barrier, which may be too easy, the precursor alone still stops up to 650 °C in rev-vdW-DF2. Other residues, or fragments that don't reach bare C, can still shut the face, so that is no sign of stability either.", "rev-vdW-DF2": 0.0, "r²SCAN+rVV10": 0.0, "optB88-vdW": 0.0, "RPBE": 0.0}], "agreement": {"margin": 25.0, "all methods but RPBE": {"on_each_member's_sign": {"agree": 0, "disagree": 0, "too_close_to_tell": 3}, "on_each_pair's_order": {"agree": 0, "disagree": 0, "too_close_to_tell": 3}}, "all methods": {"on_each_member's_sign": {"agree": 0, "disagree": 0, "too_close_to_tell": 3}, "on_each_pair's_order": {"agree": 0, "disagree": 0, "too_close_to_tell": 3}}, "r²SCAN+rVV10 against rev-vdW-DF2": {"on_each_member's_sign": {"agree": 0, "disagree": 0, "too_close_to_tell": 3}, "on_each_pair's_order": {"agree": 0, "disagree": 0, "too_close_to_tell": 3}, "mean_difference": -25.0, "mean_absolute_difference_as_percent_of_the_mean_size": 75.0, "mean_absolute_difference_in_changes_between_members_as_percent_of_their_mean_size": 75.0}, "optB88-vdW against rev-vdW-DF2": {"on_each_member's_sign": {"agree": 1, "disagree": 0, "too_close_to_tell": 2}, "on_each_pair's_order": {"agree": 2, "disagree": 0, "too_close_to_tell": 1}, "mean_difference": -8.33, "mean_absolute_difference_as_percent_of_the_mean_size": 25.0, "mean_absolute_difference_in_changes_between_members_as_percent_of_their_mean_size": 25.0}, "RPBE against rev-vdW-DF2": {"on_each_member's_sign": {"agree": 0, "disagree": 0, "too_close_to_tell": 3}, "on_each_pair's_order": {"agree": 0, "disagree": 0, "too_close_to_tell": 3}, "mean_difference": -33.3, "mean_absolute_difference_as_percent_of_the_mean_size": 100.0, "mean_absolute_difference_in_changes_between_members_as_percent_of_their_mean_size": 100.0}}}]}